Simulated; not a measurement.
{"material": "Cc Cu₂GeS₃(010) on Fm-3m MgO(100)", "family": "junctions of semiconductors and insulators", "design": {"substrate": "MgO", "film": "Cu2GeS3", "fit": 1}, "method": "One abrupt interface between two stoichiometric slabs in vacuum, at 0 K, with the film strained to the substrate. Indices are on the axes of each space group's standard setting. Each crystal was relaxed beforehand in r²SCAN+rVV10 in VASP. The learned potential PET-MAD ranked its faces and endings, and with D3 chose the arrangement, and but for magnetic metals and some other magnets set the film's thinning and inner displacements and each slab's far face, which DFT holds as they are. r²SCAN+rVV10 in our DFT code (PAW, 480 eV, dipole correction) relaxed up to 6 Å on each side of the interface, and the same atoms of each slab alone, for up to three pairs of endings. The values are those of the pair with the highest work of separation less the cost of its two cuts, which is the potential's less what the bare slabs gain in DFT. Band edges are those of the unstrained bulk crystals in HSE06, plus any spin–orbit shift from r²SCAN in VASP, lined up by the atoms' potentials in each slab's middle, and followed to the interface along any field there.", "check_against_measurements": {"summary": "The valence offsets were compared with published measurements on 103 pairs, whatever face was measured, and the conduction offsets on 40, many of them derived from measured gaps. They were 0.91 and 0.93 eV off (root mean square). Half of the valence offsets were within 0.38 eV, but 19 missed by over 1 eV, and the worst by 3.9 eV. Sorted afterwards, those with a face that is said to be made neutral by a partly filled plane, or with a warning of a field, did no better than predicting no change, and those with a gap of over 6 eV were about 1.2 eV off. The work and the dipole are unchecked. About a fifth of the library was added after this comparison: most of its magnets, ordered alloys and semimetals, every crystal of over 24 atoms, and those with Pr, Nd or a noble gas.", "properties": {"valence offset": {"bar": "missed, with a mean error in a change of 0.92 eV, against a bar of 0.35 and 1.76 for predicting no change", "least_change_taken_as_resolved": "0.95 eV"}, "conduction offset": {"bar": "missed, with a mean error in a change of 0.70 eV, against a bar of 0.35 and 1.42 for predicting no change", "least_change_taken_as_resolved": "0.95 eV"}}}, "known_limit": "Our DFT code often warns that a k-mesh, which is shifted off Γ, lacks the crystal's symmetry. For 107 bulk crystals with that warning, the HSE06 gaps were within 0.1 eV of VASP's. Its effect on the slabs is untested.", "warnings": ["Nothing tests how far the two crystals would react in time, or whether this interface could be grown. Other faces, endings or oxygen contents can give very different values."], "substrate": {"formula": "MgO", "space_group": "Fm-3m", "lattice_lengths_A": [4.185, 4.185, 4.185], "face": "(100)", "cells_in_the_ending": 1, "outer_planes_before_relaxing": "MgO, MgO at 2.1 Å", "on_the_relaxed_bare_face": "each element's outermost atom lies at a depth of 0.0 Å for O and 0.0 Å for Mg", "hse06_gap_eV": 6.69, "r2scan_rvv10_gap_without_spin_orbit_coupling_eV": 5.78, "spin_orbit_coupling_included": false, "bare_ionisation_energy_eV": 6.3, "bare_electron_affinity_eV": -0.39}, "film": {"formula": "Cu2GeS3", "space_group": "Cc", "lattice_lengths_A": [6.401, 11.17, 6.419], "face": "(010)", "cells_in_the_ending": 1, "outer_planes_before_relaxing": "CuGeS₂, Cu₂S₂ at 1.9 Å", "on_the_relaxed_bare_face": "each element's outermost atom lies at a depth of 0.0 Å for S, 0.7 Å for Ge and 0.7 Å for Cu", "note": "The lattice lengths are the unstrained crystal's, and the bare levels the strained film's.", "hse06_gap_eV": 1.23, "r2scan_rvv10_gap_without_spin_orbit_coupling_eV": 0.46, "spin_orbit_coupling_included": true, "bare_ionisation_energy_eV": 5.77, "bare_electron_affinity_eV": 4.54}, "fit": "2 cells of Cu₂GeS₃(010) on 9 of MgO(100), with [001] along [01-3], in 78.8 Å² and 258 atoms; the film is strained by +3.5% and −1.9% in the plane and −0.4% along its normal", "values": {"valence_offset_eV": 2.07, "conduction_offset_eV": -3.39, "work_of_separation_J_per_m2": 0.46, "shortest_distance_across_A": 1.86, "interface_dipole_eV": 1.54, "alignment": "straddling (type I), with the lower conduction edge in Cu₂GeS₃ and the higher valence edge in Cu₂GeS₃"}, "standard_errors": {}, "definitions": {"valence_offset_eV": "The film's valence edge less the substrate's.", "conduction_offset_eV": "The film's conduction edge less the substrate's.", "work_of_separation_J_per_m2": "The energy to part the interface into two relaxed slabs, with the film still strained.", "shortest_distance_across_A": "The shortest distance between an atom of the substrate and one of the film.", "interface_dipole_eV": "How far joining raises the film's levels against the substrate's, from where a common vacuum level puts them."}, "search": ["the learned potential PET-MAD, with D3's dispersion, relaxed 32 placings, and has a work of separation of 0.67 J/m² for this one", "MgO ends, before relaxing and in one cell of its face, in MgO, MgO at 2.1 Å", "Cu₂GeS₃ ends, before relaxing and in one cell of its face, in CuGeS₂, Cu₂S₂ at 1.9 Å"], "other_endings": [], "bonding": "shortest distance across 1.86 Å (Ge–O, the film's atom first); contacts within 1.17 times their covalent radii and 0.7 Å of both atoms' shortest: Ge–O 1.3 per nm² at 1.86 Å, S–Mg 2.5 per nm² at 2.62–2.71 Å", "structure": {"cell_A": [[2.959, 5.918, 0.0], [-11.836, 2.959, 0.0], [0.0, 0.0, 53.76]], "symbols": "Mg O Mg O Mg O Mg O Mg O Mg O Mg O Mg O Mg O Mg O Mg O Mg O Mg O Mg O Mg O Mg O Mg O Mg O Mg O Mg O Mg O Mg O Mg O Mg O Mg O Mg O Mg O Mg O Mg O Mg O Mg O Mg O Mg O Mg O Mg O Mg O Mg O Mg O Mg O Mg O Mg O Mg O Mg O Mg O Mg O Mg O Mg O Mg O Mg O Mg O Mg O Mg O Mg O Mg O Mg O Mg O Mg O Mg O Mg O Mg O Mg O Mg O Mg O Mg O Mg O Mg O Mg O Mg O Mg O Mg O Mg O Mg O Mg O Mg O Mg O Mg O Mg O Mg O Mg O Mg O Mg O S S Cu Ge S Cu Cu S Ge Cu S S S S Cu Ge S Cu Cu S Ge Cu S S S S Cu Ge S Cu Cu S Ge Cu S S S S Cu Ge S Cu Cu S Ge Cu S S S S Cu Ge S Cu Cu S Ge Cu S S S S Cu Ge S Cu Cu S Ge Cu S S S S Cu Ge S Cu Cu S Ge Cu S S S S Cu Ge S Cu Cu S Ge Cu S S", "substrate_atoms": 162, "positions_from_the_learned_potential_A": [[-8.88, 2.96, 6.85], [-7.4, 4.44, 6.84], [-7.4, 4.44, 8.94], [-8.88, 2.96, 8.96], [-5.92, 5.92, 11.03], [-7.4, 4.44, 11.05], [-7.4, 4.44, 13.13], [-8.88, 5.92, 13.13], [-8.88, 2.96, 15.23], [-7.4, 4.44, 15.23], [-7.4, 4.44, 17.32], [-5.92, 2.96, 17.32], [-8.86, 2.96, 19.44], [-7.4, 4.45, 19.41], [-7.37, 4.46, 21.58], [-8.9, 2.94, 21.57], [-8.78, 3.04, 23.79], [-7.36, 4.5, 23.61], [-8.88, 5.92, 6.85], [-7.4, 7.4, 6.84], [-7.4, 7.4, 8.94], [-8.88, 5.92, 8.96], [-8.88, 2.96, 11.03], [-7.4, 7.4, 11.05], [-7.4, 7.4, 13.13], [2.96, 5.92, 13.13], [-8.88, 5.92, 15.23], [-7.4, 7.4, 15.23], [-7.4, 7.4, 17.32], [-5.92, 5.92, 17.32], [-8.88, 5.91, 19.44], [-7.4, 7.4, 19.38], [-7.39, 7.39, 21.42], [-8.84, 5.94, 21.54], [-8.94, 5.87, 23.74], [-7.46, 7.36, 24.48], [-5.92, 2.96, 6.85], [-4.44, 4.44, 6.84], [-4.44, 4.44, 8.94], [-5.92, 2.96, 8.96], [-2.96, 5.92, 11.03], [-4.44, 4.44, 11.05], [-4.44, 4.44, 13.13], [-5.92, 5.92, 13.13], [-5.92, 2.96, 15.23], [-4.44, 4.44, 15.23], [-4.44, 4.44, 17.32], [-2.96, 2.96, 17.32], [-5.92, 2.96, 19.45], [-4.45, 4.45, 19.39], [-4.43, 4.46, 21.52], [-5.94, 2.97, 21.5], [-5.86, 2.96, 23.67], [-4.38, 4.43, 23.5], [-5.92, 5.92, 6.85], [-4.44, 7.4, 6.84], [-4.44, 7.4, 8.94], [-5.92, 5.92, 8.96], [-5.92, 2.96, 11.03], [-4.44, 7.4, 11.05], [-4.44, 7.4, 13.13], [-8.88, 2.96, 13.13], [-5.92, 5.92, 15.23], [-4.44, 7.4, 15.23], [-4.44, 7.4, 17.32], [-2.96, 5.92, 17.32], [-5.91, 5.92, 19.43], [-4.45, 7.41, 19.39], [-4.44, 7.39, 21.6], [-5.94, 5.96, 21.51], [-5.8, 5.82, 23.92], [-4.45, 7.4, 23.68], [-2.96, 2.96, 6.85], [-1.48, 4.44, 6.84], [-1.48, 4.44, 8.94], [-2.96, 2.96, 8.96], [-0.0, 5.92, 11.03], [-1.48, 4.44, 11.05], [-1.48, 4.44, 13.13], [-2.96, 5.92, 13.13], [-2.96, 2.96, 15.23], [-1.48, 4.44, 15.23], [-1.48, 4.44, 17.32], [-0.0, 2.96, 17.32], [-2.97, 2.96, 19.42], [-1.48, 4.44, 19.38], [-1.48, 4.44, 21.49], [-2.96, 2.95, 21.43], [-2.95, 2.95, 23.57], [-1.45, 4.41, 23.47], [-2.96, 5.92, 6.85], [-4.44, 1.48, 6.84], [-4.44, 1.48, 8.94], [-2.96, 5.92, 8.96], [-2.96, 2.96, 11.03], [-4.44, 1.48, 11.05], [-4.44, 1.48, 13.13], [-5.92, 2.96, 13.13], [-2.96, 5.92, 15.23], [-4.44, 1.48, 15.23], [-4.44, 1.48, 17.32], [-0.0, 5.92, 17.32], [-2.96, 5.93, 19.43], [-4.44, 1.48, 19.38], [-4.45, 1.48, 21.52], [-2.97, 5.93, 21.46], [-2.89, 5.89, 23.69], [-4.45, 1.48, 23.55], [2.96, 5.92, 6.85], [-10.36, 4.44, 6.84], [-10.36, 4.44, 8.94], [2.96, 5.92, 8.96], [-8.88, 5.92, 11.03], [-10.36, 4.44, 11.05], [-10.36, 4.44, 13.13], [0.0, 2.96, 13.13], [0.0, 0.0, 15.23], [-10.36, 4.44, 15.23], [-10.36, 4.44, 17.32], [-8.88, 2.96, 17.32], [2.96, 5.92, 19.43], [-10.34, 4.43, 19.41], [-10.36, 4.42, 21.56], [-8.84, 8.83, 21.53], [-0.13, 0.09, 23.74], [-10.4, 4.42, 23.59], [-0.0, 2.96, 6.85], [1.48, 4.44, 6.84], [1.48, 4.44, 8.94], [-0.0, 2.96, 8.96], [2.96, 5.92, 11.03], [1.48, 4.44, 11.05], [1.48, 4.44, 13.13], [0.0, 5.92, 13.13], [-0.0, 2.96, 15.23], [1.48, 4.44, 15.23], [1.48, 4.44, 17.32], [-8.88, 5.92, 17.32], [0.01, 2.96, 19.43], [1.49, 4.43, 19.39], [1.48, 4.43, 21.55], [0.02, 2.94, 21.45], [-0.04, 2.96, 23.57], [1.48, 4.41, 23.59], [-0.0, 5.92, 6.85], [-1.48, 1.48, 6.84], [-1.48, 1.48, 8.94], [-0.0, 5.92, 8.96], [-0.0, 2.96, 11.03], [-1.48, 1.48, 11.05], [-1.48, 1.48, 13.13], [-2.96, 2.96, 13.13], [-0.0, 5.92, 15.23], [-1.48, 1.48, 15.23], [-1.48, 1.48, 17.32], [2.96, 5.92, 17.32], [-0.0, 5.91, 19.42], [-1.47, 1.47, 19.38], [-1.5, 1.47, 21.5], [0.01, 5.91, 21.45], [-0.04, 5.91, 23.66], [-1.52, 1.49, 23.51], [-7.55, 6.7, 46.92], [0.67, 3.07, 46.86], [-5.5, 6.23, 46.17], [-9.18, 5.44, 46.26], [-8.94, 3.73, 44.91], [-7.55, 7.96, 44.97], [-6.83, 2.8, 44.89], [2.19, 5.94, 44.83], [-5.5, 5.72, 43.04], [-9.01, 5.06, 43.03], [-7.45, 6.74, 43.02], [0.67, 2.94, 43.0], [2.15, 5.89, 41.16], [-8.94, 3.76, 41.14], [-7.55, 8.0, 41.13], [-6.98, 2.77, 41.11], [0.69, 2.99, 39.32], [-5.35, 5.8, 39.33], [-9.05, 5.06, 39.27], [-7.45, 6.68, 39.27], [-7.72, 7.95, 37.48], [-6.81, 2.82, 37.47], [2.16, 5.98, 37.46], [-8.95, 3.68, 37.44], [-7.47, 6.63, 35.6], [0.68, 3.02, 35.58], [-5.33, 5.78, 35.57], [-9.2, 4.99, 35.55], [-8.93, 3.73, 33.76], [-7.57, 8.02, 33.77], [-6.83, 2.84, 33.71], [2.17, 5.94, 33.71], [-5.5, 5.73, 31.92], [-9.03, 5.04, 31.9], [-7.46, 6.72, 31.9], [0.67, 2.94, 31.88], [2.17, 5.89, 30.03], [-8.97, 3.75, 30.03], [-7.53, 7.94, 29.92], [-7.0, 2.77, 30.0], [0.69, 3.03, 28.16], [-5.38, 5.79, 28.23], [-9.08, 5.01, 28.11], [-7.48, 6.63, 28.05], [-7.59, 7.97, 26.26], [-6.83, 3.14, 26.87], [2.27, 6.04, 26.31], [-8.94, 3.6, 26.3], [-3.12, 2.27, 46.92], [-3.77, 7.51, 46.86], [-1.06, 1.8, 46.17], [-1.78, 6.92, 46.26], [-1.54, 5.21, 44.91], [-3.11, 3.52, 44.97], [0.57, 4.28, 44.89], [-5.21, 4.46, 44.83], [-1.06, 1.28, 43.04], [-1.61, 6.54, 43.03], [-3.01, 2.3, 43.02], [-3.77, 7.38, 43.0], [-5.25, 4.41, 41.16], [-1.54, 5.24, 41.14], [-3.11, 3.56, 41.13], [0.42, 4.25, 41.11], [-3.75, 7.42, 39.32], [-0.91, 1.36, 39.33], [-1.65, 6.54, 39.27], [-3.01, 2.24, 39.27], [-3.28, 3.51, 37.48], [0.59, 4.3, 37.47], [-5.24, 4.5, 37.46], [-1.55, 5.16, 37.44], [-3.03, 2.19, 35.6], [-3.76, 7.46, 35.58], [-0.89, 1.34, 35.57], [-1.8, 6.47, 35.55], [-1.53, 5.2, 33.76], [-3.13, 3.58, 33.77], [0.57, 4.32, 33.71], [-5.23, 4.46, 33.71], [-1.06, 1.29, 31.92], [-1.63, 6.52, 31.9], [-3.02, 2.28, 31.9], [-3.77, 7.38, 31.88], [-5.25, 4.41, 30.07], [-1.52, 5.26, 30.05], [-3.08, 3.62, 30.06], [0.44, 4.26, 29.98], [-3.71, 7.35, 28.28], [-0.93, 1.4, 28.19], [-1.54, 6.61, 28.17], [-2.99, 2.34, 28.24], [-3.11, 3.48, 26.25], [0.42, 4.82, 26.75], [-5.21, 4.54, 26.37], [-1.69, 5.37, 26.32]], "relaxed_positions_A": [[-8.88, 2.96, 6.85], [-7.4, 4.44, 6.84], [-7.4, 4.44, 8.94], [-8.88, 2.96, 8.96], [-5.92, 5.92, 11.03], [-7.4, 4.44, 11.05], [-7.4, 4.44, 13.13], [-8.88, 5.92, 13.13], [-8.88, 2.96, 15.23], [-7.4, 4.44, 15.23], [-7.4, 4.44, 17.32], [-5.92, 2.96, 17.32], [-8.86, 2.97, 19.42], [-7.4, 4.45, 19.44], [-7.39, 4.46, 21.57], [-8.91, 2.94, 21.6], [-8.79, 3.05, 23.78], [-7.36, 4.5, 23.63], [-8.88, 5.92, 6.85], [-7.4, 7.4, 6.84], [-7.4, 7.4, 8.94], [-8.88, 5.92, 8.96], [-8.88, 2.96, 11.03], [-7.4, 7.4, 11.05], [-7.4, 7.4, 13.13], [2.96, 5.92, 13.13], [-8.88, 5.92, 15.23], [-7.4, 7.4, 15.23], [-7.4, 7.4, 17.32], [-5.92, 5.92, 17.32], [-8.89, 5.91, 19.42], [-7.4, 7.4, 19.4], [-7.4, 7.4, 21.4], [-8.84, 5.95, 21.58], [-8.95, 5.87, 23.73], [-7.47, 7.33, 24.54], [-5.92, 2.96, 6.85], [-4.44, 4.44, 6.84], [-4.44, 4.44, 8.94], [-5.92, 2.96, 8.96], [-2.96, 5.92, 11.03], [-4.44, 4.44, 11.05], [-4.44, 4.44, 13.13], [-5.92, 5.92, 13.13], [-5.92, 2.96, 15.23], [-4.44, 4.44, 15.23], [-4.44, 4.44, 17.32], [-2.96, 2.96, 17.32], [-5.92, 2.96, 19.43], [-4.45, 4.45, 19.42], [-4.43, 4.45, 21.52], [-5.93, 2.97, 21.52], [-5.88, 2.95, 23.63], [-4.39, 4.43, 23.56], [-5.92, 5.92, 6.85], [-4.44, 7.4, 6.84], [-4.44, 7.4, 8.94], [-5.92, 5.92, 8.96], [-5.92, 2.96, 11.03], [-4.44, 7.4, 11.05], [-4.44, 7.4, 13.13], [-8.88, 2.96, 13.13], [-5.92, 5.92, 15.23], [-4.44, 7.4, 15.23], [-4.44, 7.4, 17.32], [-2.96, 5.92, 17.32], [-5.91, 5.92, 19.42], [-4.45, 7.41, 19.43], [-4.45, 7.4, 21.57], [-5.95, 5.97, 21.57], [-5.82, 5.85, 23.76], [-4.46, 7.41, 23.68], [-2.96, 2.96, 6.85], [-1.48, 4.44, 6.84], [-1.48, 4.44, 8.94], [-2.96, 2.96, 8.96], [-0.0, 5.92, 11.03], [-1.48, 4.44, 11.05], [-1.48, 4.44, 13.13], [-2.96, 5.92, 13.13], [-2.96, 2.96, 15.23], [-1.48, 4.44, 15.23], [-1.48, 4.44, 17.32], [0.0, 2.96, 17.32], [-2.96, 2.96, 19.41], [-1.48, 4.44, 19.41], [-1.48, 4.44, 21.49], [-2.97, 2.96, 21.47], [-2.95, 2.96, 23.55], [-1.46, 4.43, 23.53], [-2.96, 5.92, 6.85], [-4.44, 1.48, 6.84], [-4.44, 1.48, 8.94], [-2.96, 5.92, 8.96], [-2.96, 2.96, 11.03], [-4.44, 1.48, 11.05], [-4.44, 1.48, 13.13], [-5.92, 2.96, 13.13], [-2.96, 5.92, 15.23], [-4.44, 1.48, 15.23], [-4.44, 1.48, 17.32], [0.0, 5.92, 17.32], [-2.96, 5.93, 19.42], [-4.44, 1.48, 19.41], [-4.44, 1.48, 21.51], [-2.97, 5.94, 21.5], [-2.92, 5.91, 23.65], [-4.44, 1.49, 23.61], [2.96, 5.92, 6.85], [-10.36, 4.44, 6.84], [-10.36, 4.44, 8.94], [2.96, 5.92, 8.96], [-8.88, 5.92, 11.03], [-10.36, 4.44, 11.05], [-10.36, 4.44, 13.13], [0.0, 2.96, 13.13], [0.0, 0.0, 15.23], [-10.36, 4.44, 15.23], [-10.36, 4.44, 17.32], [-8.88, 2.96, 17.32], [2.95, 5.92, 19.41], [-10.35, 4.43, 19.44], [-10.36, 4.42, 21.56], [-8.85, 8.84, 21.57], [-0.13, 0.09, 23.74], [-10.4, 4.41, 23.62], [-0.0, 2.96, 6.85], [1.48, 4.44, 6.84], [1.48, 4.44, 8.94], [-0.0, 2.96, 8.96], [2.96, 5.92, 11.03], [1.48, 4.44, 11.05], [1.48, 4.44, 13.13], [0.0, 5.92, 13.13], [0.0, 2.96, 15.23], [1.48, 4.44, 15.23], [1.48, 4.44, 17.32], [-8.88, 5.92, 17.32], [0.0, 2.96, 19.42], [1.49, 4.43, 19.42], [1.48, 4.43, 21.54], [0.01, 2.95, 21.49], [-0.03, 2.97, 23.58], [1.48, 4.42, 23.62], [-0.0, 5.92, 6.85], [-1.48, 1.48, 6.84], [-1.48, 1.48, 8.94], [-0.0, 5.92, 8.96], [-0.0, 2.96, 11.03], [-1.48, 1.48, 11.05], [-1.48, 1.48, 13.13], [-2.96, 2.96, 13.13], [0.0, 5.92, 15.23], [-1.48, 1.48, 15.23], [-1.48, 1.48, 17.32], [2.96, 5.92, 17.32], [-0.0, 5.92, 19.42], [-1.47, 1.47, 19.41], [-1.49, 1.48, 21.51], [0.01, 5.92, 21.49], [-0.02, 5.92, 23.6], [-1.53, 1.52, 23.57], [-7.54, 6.63, 47.03], [0.68, 2.99, 46.97], [-5.48, 6.16, 46.28], [-9.17, 5.36, 46.37], [-8.92, 3.66, 45.02], [-7.53, 7.88, 45.08], [-6.81, 2.73, 45.0], [2.2, 5.86, 44.94], [-5.48, 5.64, 43.15], [-9.0, 4.98, 43.13], [-7.44, 6.66, 43.13], [0.68, 2.86, 43.11], [2.16, 5.82, 41.27], [-8.93, 3.69, 41.25], [-7.54, 7.92, 41.24], [-6.97, 2.69, 41.22], [0.7, 2.91, 39.43], [-5.34, 5.73, 39.44], [-9.03, 4.99, 39.38], [-7.43, 6.61, 39.38], [-7.7, 7.87, 37.59], [-6.79, 2.75, 37.57], [2.17, 5.91, 37.56], [-8.93, 3.6, 37.55], [-7.45, 6.56, 35.71], [0.69, 2.95, 35.69], [-5.32, 5.7, 35.68], [-9.19, 4.91, 35.66], [-8.91, 3.65, 33.87], [-7.56, 7.94, 33.88], [-6.82, 2.77, 33.82], [2.18, 5.87, 33.82], [-5.49, 5.65, 32.03], [-9.01, 4.97, 32.01], [-7.44, 6.64, 32.0], [0.68, 2.86, 31.99], [2.18, 5.83, 30.12], [-8.98, 3.69, 30.12], [-7.54, 7.87, 30.02], [-7.03, 2.69, 30.14], [0.77, 2.96, 28.27], [-5.27, 5.64, 28.22], [-8.98, 4.95, 28.18], [-7.39, 6.57, 28.12], [-7.6, 7.91, 26.3], [-7.0, 3.03, 27.0], [2.22, 5.93, 26.38], [-9.01, 3.6, 26.33], [-3.1, 2.19, 47.03], [-3.76, 7.43, 46.97], [-1.05, 1.72, 46.28], [-1.77, 6.84, 46.37], [-1.53, 5.13, 45.02], [-3.09, 3.44, 45.08], [0.58, 4.21, 45.0], [-5.2, 4.38, 44.94], [-1.05, 1.2, 43.15], [-1.6, 6.46, 43.13], [-3.0, 2.22, 43.13], [-3.76, 7.3, 43.11], [-5.23, 4.34, 41.27], [-1.53, 5.17, 41.25], [-3.1, 3.48, 41.24], [0.43, 4.17, 41.22], [-3.74, 7.35, 39.43], [-0.9, 1.29, 39.44], [-1.64, 6.47, 39.38], [-2.99, 2.17, 39.38], [-3.27, 3.43, 37.59], [0.6, 4.23, 37.57], [-5.22, 4.43, 37.56], [-1.54, 5.08, 37.55], [-3.01, 2.12, 35.71], [-3.75, 7.39, 35.69], [-0.88, 1.27, 35.68], [-1.79, 6.39, 35.66], [-1.52, 5.13, 33.87], [-3.12, 3.51, 33.88], [0.58, 4.25, 33.82], [-5.21, 4.39, 33.82], [-1.05, 1.21, 32.03], [-1.62, 6.45, 32.01], [-3.01, 2.21, 32.0], [-3.76, 7.3, 31.99], [-5.27, 4.3, 30.17], [-1.5, 5.17, 30.16], [-3.07, 3.5, 30.09], [0.46, 4.17, 30.1], [-3.7, 7.28, 28.41], [-0.76, 1.29, 28.25], [-1.54, 6.52, 28.3], [-2.91, 2.15, 28.25], [-3.36, 4.04, 27.23], [0.38, 4.73, 26.9], [-5.36, 4.34, 26.35], [-1.74, 5.27, 26.4]], "largest_force_eV_per_A": 0.01}, "run_times": ["structure search with the learned potential PET-MAD and D3 (258 atoms): 255 s on 16 vCPUs (Intel Xeon).", "r²SCAN+rVV10 potentials and edges of a bulk crystal in our DFT code, 2 runs (2 to 12 atoms): 6 to 20 s each on 16 vCPUs (AMD EPYC, Intel Xeon).", "HSE06 band edges of a bulk crystal in our DFT code, 2 runs (2 to 12 atoms): 4 to 51 s each on 16 vCPUs (AMD EPYC).", "r²SCAN+rVV10 relaxation of a slab in our DFT code, 4 runs (96 to 258 atoms): 160 to 4,128 s each on 16 vCPUs (AMD EPYC).", "r²SCAN+rVV10 single point of a slab in our DFT code, 3 runs (96 to 258 atoms): 44 to 441 s each on 16 vCPUs (AMD EPYC)."]}